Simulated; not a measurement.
{"series": "Adsorption of the C2 hydrocarbons on β-Si₃N₄(0001) with 6.0 NH₂ and 6.0 NH per nm²", "what_changes": "the order of the C–C bond", "about": "These values are gathered from the members' own records, and the series may have further members that aren't given here. A pair of members is compared in the methods that have both. The methods disagree on it if two put it in opposite orders, each by more than any stated margin, and it's otherwise too close to tell if one is within that margin. Signs are counted likewise. A percentage is null where the mean size is within the margin. Agreement between methods doesn't show that they're right.", "quantities": [{"quantity": "adsorption energy, in eV", "methods_and_checks": ["Plane-wave PAW DFT, with one adsorbate in a periodic slab's cell. A learned potential proposed the poses, r²SCAN+rVV10 relaxed the best, and the other functionals took its lowest structure, which they relaxed again on metals and left as it was elsewhere, so another form may be lower in them. Each value is for the lowest structure found in which the adsorbate stays whole, counted from the clean slab and the free adsorbate, and is negative for binding. A member that reacted in every start, or in effect in its lowest structure, is missing. Reactions weren't searched for and no barrier was calculated, so a member with no remark on a lower product may be only metastable too. Members can also differ in their cell, as each one's coverage shows, and unlike surfaces in their slab's thickness and in how fully they're ended."], "members": [{"member": "C2H6", "note": "0.7 per nm²; no bond to the surface; its class is unchecked against measurements", "r²SCAN+rVV10": -0.23, "rev-vdW-DF2": -0.19, "RPBE-D3": -0.25, "HSE06-D3": -0.24, "ωB97M-V": -0.24}, {"member": "C2H4", "note": "0.7 per nm²; no bond to the surface; its class is unchecked against measurements", "r²SCAN+rVV10": -0.23, "rev-vdW-DF2": -0.19, "RPBE-D3": -0.24, "HSE06-D3": -0.25, "ωB97M-V": -0.23}, {"member": "C2H2", "note": "0.7 per nm²; no bond to the surface; its class is unchecked against measurements", "r²SCAN+rVV10": -0.26, "rev-vdW-DF2": -0.24, "RPBE-D3": -0.27, "HSE06-D3": -0.29, "ωB97M-V": -0.27}], "agreement": {"margin": 0.05, "all methods": {"on_each_member's_sign": {"agree": 3, "disagree": 0}, "on_each_pair's_order": {"agree": 0, "disagree": 0, "too_close_to_tell": 3}}, "rev-vdW-DF2 against r²SCAN+rVV10": {"on_each_member's_sign": {"agree": 3, "disagree": 0}, "on_each_pair's_order": {"agree": 0, "disagree": 0, "too_close_to_tell": 3}, "mean_difference": 0.0333, "mean_absolute_difference_as_percent_of_the_mean_size": 13.9, "mean_absolute_difference_in_changes_between_members_as_percent_of_their_mean_size": null}, "RPBE-D3 against r²SCAN+rVV10": {"on_each_member's_sign": {"agree": 3, "disagree": 0}, "on_each_pair's_order": {"agree": 0, "disagree": 0, "too_close_to_tell": 3}, "mean_difference": -0.0133, "mean_absolute_difference_as_percent_of_the_mean_size": 5.6, "mean_absolute_difference_in_changes_between_members_as_percent_of_their_mean_size": null}, "HSE06-D3 against r²SCAN+rVV10": {"on_each_member's_sign": {"agree": 3, "disagree": 0}, "on_each_pair's_order": {"agree": 0, "disagree": 0, "too_close_to_tell": 3}, "mean_difference": -0.02, "mean_absolute_difference_as_percent_of_the_mean_size": 8.3, "mean_absolute_difference_in_changes_between_members_as_percent_of_their_mean_size": null}, "ωB97M-V against r²SCAN+rVV10": {"on_each_member's_sign": {"agree": 3, "disagree": 0}, "on_each_pair's_order": {"agree": 0, "disagree": 0, "too_close_to_tell": 3}, "mean_difference": -0.00667, "mean_absolute_difference_as_percent_of_the_mean_size": 2.8, "mean_absolute_difference_in_changes_between_members_as_percent_of_their_mean_size": null}}}]}